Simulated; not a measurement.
{"series": "C at the Σ9 (114)[1-10] symmetric tilt boundary of bcc metals", "what_changes": "the host", "about": "These values are gathered from the members' own records, and the series may have further members that aren't given here. A pair of members is compared in the methods that have both. The methods disagree on it if two put it in opposite orders, each by more than any stated margin, and it's otherwise too close to tell if one is within that margin. Signs are counted likewise. A percentage is null where the mean size is within the margin. Agreement between methods doesn't show that they're right.", "quantities": [{"quantity": "segregation energy, in eV: the guest's lowest form at the boundary less its lowest in the bulk, so negative where it's bound", "methods_and_checks": ["r²SCAN relaxations, from a learned potential's search, with the other methods as single points on those structures, scaled to their own lattices. They're at 0 K, with one guest in a small periodic cell. In our tests on 14 cases in metals, twice the area moved the lowest segregation energy by 0.04 eV on average (6% of the mean size, and at most 0.20 eV), and the change in the work of separation by 0.05 eV on average (5% of the mean size, and at most 0.39 eV). Harder searches on other potentials found a form over 0.05 eV lower, in the bulk or at the boundary, in none of 40 random cases, and on the faces in 1 of 40. This sort missed its lab check, of segregation energies in metals. Differences between guests' enthalpies in one metal were off by 0.43 eV, or 139% of their measured size. The median of three of our higher-energy boundaries stood for a polycrystal. Ours is the lowest site's energy at 0 K, while a measurement is made hot, and averages over many sites."], "members": [{"member": "Mo", "r²SCAN": -2.74, "PBEsol": -2.77, "RPBE": -2.5}, {"member": "W", "r²SCAN": -3.21, "PBEsol": -3.19, "RPBE": -2.9}], "agreement": {"margin": 0.05, "all methods": {"on_each_member's_sign": {"agree": 2, "disagree": 0}, "on_each_pair's_order": {"agree": 1, "disagree": 0}}, "PBEsol against r²SCAN": {"on_each_member's_sign": {"agree": 2, "disagree": 0}, "on_each_pair's_order": {"agree": 1, "disagree": 0}, "mean_difference": -0.005, "mean_absolute_difference_as_percent_of_the_mean_size": 0.8, "mean_absolute_difference_in_changes_between_members_as_percent_of_their_mean_size": 10.6}, "RPBE against r²SCAN": {"on_each_member's_sign": {"agree": 2, "disagree": 0}, "on_each_pair's_order": {"agree": 1, "disagree": 0}, "mean_difference": 0.275, "mean_absolute_difference_as_percent_of_the_mean_size": 9.2, "mean_absolute_difference_in_changes_between_members_as_percent_of_their_mean_size": 14.9}}}, {"quantity": "change in the ideal work of separation, in eV for each guest, when the boundary is parted into two free faces, with the guest in its lowest form on or just under either face", "methods_and_checks": ["r²SCAN relaxations, from a learned potential's search, with the other methods as single points on those structures, scaled to their own lattices. They're at 0 K, with one guest in a small periodic cell. In our tests on 14 cases in metals, twice the area moved the lowest segregation energy by 0.04 eV on average (6% of the mean size, and at most 0.20 eV), and the change in the work of separation by 0.05 eV on average (5% of the mean size, and at most 0.39 eV). Harder searches on other potentials found a form over 0.05 eV lower, in the bulk or at the boundary, in none of 40 random cases, and on the faces in 1 of 40. This sort passed its lab check, of the sign of a guest's effect on cohesion in metals. Most of those measurements are loose, and the size of the change is unchecked."], "members": [{"member": "Mo", "r²SCAN": 0.34, "PBEsol": 0.46, "RPBE": 0.32}, {"member": "W", "r²SCAN": 0.02, "PBEsol": 0.14, "RPBE": -0.01}], "agreement": {"margin": 0.05, "all methods": {"on_each_member's_sign": {"agree": 1, "disagree": 0, "too_close_to_tell": 1}, "on_each_pair's_order": {"agree": 1, "disagree": 0}}, "PBEsol against r²SCAN": {"on_each_member's_sign": {"agree": 1, "disagree": 0, "too_close_to_tell": 1}, "on_each_pair's_order": {"agree": 1, "disagree": 0}, "mean_difference": 0.12, "mean_absolute_difference_as_percent_of_the_mean_size": 66.7, "mean_absolute_difference_in_changes_between_members_as_percent_of_their_mean_size": 0.0}, "RPBE against r²SCAN": {"on_each_member's_sign": {"agree": 1, "disagree": 0, "too_close_to_tell": 1}, "on_each_pair's_order": {"agree": 1, "disagree": 0}, "mean_difference": -0.025, "mean_absolute_difference_as_percent_of_the_mean_size": 13.9, "mean_absolute_difference_in_changes_between_members_as_percent_of_their_mean_size": 3.1}}}]}